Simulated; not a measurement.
{"series": "A film of polar (Pca2₁) HfO₂ (001), 8 cation planes thick, at the polar bulk's lattice, between W(110) electrodes, polarised upwards, with one O moved from the film's outermost layer into the electrode", "what_changes": "the defect's depth, from the bottom", "about": "These values are gathered from the members' own records, and the series may have further members that aren't given here. A pair of members is compared in the methods that have both. The methods disagree on it if two put it in opposite orders, each by more than any stated margin, and it's otherwise too close to tell if one is within that margin. Signs are counted likewise. A percentage is null where the mean size is within the margin. Agreement between methods doesn't show that they're right.", "quantities": [{"quantity": "the energy to make the defect, in eV", "methods_and_checks": ["Each is a shorted, periodic stack at 0 K, relaxed in r²SCAN+rVV10 in VASP from one domain, with interfaces that the learned potential PET-MAD proposed. The other methods are single points on that structure. The electrodes are strained onto the film, by amounts and in cells that can differ between members. An alloy is one ordered arrangement. A stack with an electrode of pure Fe, Co or Ni has collinear spin, and any other has no spin, even if it's magnetic. A defect can trade electrons with the electrodes, and a charged one is then a sheet of charge, which can cost more than a dilute one would. Against measurements of which electrode takes more oxygen from Hf₀.₅Zr₀.₅O₂, three of four pairs are in the right order, which just misses our mark. TiN rightly comes before RuO₂, Mo and Pt, but W wrongly comes after Pt, by 0.3 eV (9%). Faces of nearly the same energy can have very different barriers, and the search can miss a lower one. Between HfO₂, Hf₀.₅Zr₀.₅O₂ and ZrO₂ on one electrode, beyond the usual shift between those films, 30% of the barriers differed by over 0.25 eV (14% of their mean), and the worst by 2.5 eV, which can reverse the change on switching. So such a difference may come from the face that was found, and not from the film or electrode."], "members": [{"member": "at the bottom face", "note": "There is one in 79 Å², and the emptied site is -1.3 Å above the bottom cation plane and the atom is -3.3 Å above the bottom cation plane.", "r²SCAN+rVV10": 3.5, "PBEsol": 3.21, "LDA": 3.04, "RPBE": 3.54}, {"member": "at the top face", "note": "There is one in 79 Å², and the emptied site is 17.9 Å above the bottom cation plane and the atom is 21.2 Å above the bottom cation plane.", "r²SCAN+rVV10": 3.46, "PBEsol": 3.1, "LDA": 2.94, "RPBE": 3.48}], "agreement": {"margin": 0.05, "all methods": {"on_each_member's_sign": {"agree": 2, "disagree": 0}, "on_each_pair's_order": {"agree": 0, "disagree": 0, "too_close_to_tell": 1}}, "PBEsol against r²SCAN+rVV10": {"on_each_member's_sign": {"agree": 2, "disagree": 0}, "on_each_pair's_order": {"agree": 0, "disagree": 0, "too_close_to_tell": 1}, "mean_difference": -0.325, "mean_absolute_difference_as_percent_of_the_mean_size": 9.3, "mean_absolute_difference_in_changes_between_members_as_percent_of_their_mean_size": null}, "LDA against r²SCAN+rVV10": {"on_each_member's_sign": {"agree": 2, "disagree": 0}, "on_each_pair's_order": {"agree": 0, "disagree": 0, "too_close_to_tell": 1}, "mean_difference": -0.49, "mean_absolute_difference_as_percent_of_the_mean_size": 14.1, "mean_absolute_difference_in_changes_between_members_as_percent_of_their_mean_size": null}, "RPBE against r²SCAN+rVV10": {"on_each_member's_sign": {"agree": 2, "disagree": 0}, "on_each_pair's_order": {"agree": 0, "disagree": 0, "too_close_to_tell": 1}, "mean_difference": 0.03, "mean_absolute_difference_as_percent_of_the_mean_size": 0.9, "mean_absolute_difference_in_changes_between_members_as_percent_of_their_mean_size": null}}}]}